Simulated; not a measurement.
{"property": "nucleation of a metal on a surface: a small cluster, flat against heaped", "metal": "Nb", "atoms": 2, "substrate": "bare β-Mo₂N(001)", "series": ["Nb clusters on bare β-Mo₂N(001), by the number of atoms", "Clusters of 2 atoms on bare β-Mo₂N(001), by the metal", "Clusters of 2 Nb atoms, by the substrate"], "slab": "The slab was cut from the bulk crystal, with 4 atomic layers. The lowest 2 are held at the bulk's places. Its cell has 96 atoms. In r²SCAN+rVV10 this slab is slightly lower with weak magnetic moments, which may be an artefact of the functional.", "method": "Plane-wave PAW DFT, with a dipole correction, a 3×3 k-mesh and 0.15 eV of Gaussian smearing, from which the energies are extrapolated to none. PBEsol (cutoff 510 eV) chose the structures. r²SCAN+rVV10 (510 eV) and RPBE (510 eV) relaxed those again wherever they give a value, with no wider search. All are on r²SCAN+rVV10's lattice. In the DFT code each final energy had a search for lower electronic states with collinear spins, which doesn't try every magnetic order. There is no spin–orbit, zero-point or thermal term, and no vibrations were calculated. The free atom is in each method's lowest state, which needn't be the real atom's.", "search": "The learned potentials PET-MAD-S v1.6.0 and PET-OMat-S v1.0.0 (with D3) and a third one relaxed 350 random, grown and altered starts, and any that split or came within 4.3 Å of its periodic image was dropped. PBEsol at 450 eV on a 2×2 k-mesh shifted off Γ began to relax 11 of their low structures, and went on with 7, of which 3 had the full settings. A potential also chose some of the relaxations' steps, but every structure here ends on DFT's own forces (at most 0.06 eV/Å, or 0.08 in the other relaxed methods).", "definitions": "A cluster is heaped if an atom sits on top of others, or stands over 1.2 Å above one and clearly further from the slab, so an upright one counts. Any other is called flat, and can be tilted, puckered or even three-dimensional. Either may be a saddle. One under which a bond of the slab has parted counts apart, as reacted. Reactions, alloying and defects weren't searched for. But for their difference, the energies are of the lower of flat and heaped, and a positive binding is a gain.", "known_errors": "This method missed our own marks against measurements. In r²SCAN+rVV10, dimers' binding on metals had a median error of 47% (0.09 eV; always guessing the measured median gives 34%), too strong in 6 of 14, with the right sign in 10 of 11 changes over 0.1 eV. Lone atoms' binding, nearly all on metals, had a median error of 26% (0.53 eV; always guessing the measured median gives 15%), too strong in 21 of 26, with the right sign in 48 of 62 changes over 0.1 eV. Whether the flat cluster of six is the lower gave the observed wetting in 50 of 59 pairs, and wrongly said 'wets' in 9 and 'does not wet' in 0, while guessing that metals alone are wetted gets 50. No nitride, silica or passivated face was among these. A search of twice the effort from another seed, on 25 random pairs of this sort, ended over 0.1 eV lower for 8 of 129 structures and as much higher for 1 (by at most 1.2 eV, or 11% of that one's binding against free atoms). It found 6 forms that the first hadn't, and missed 3. With a denser mesh (and a metal one layer thicker) or a wider sheet, the binding per atom of 12 clusters of four against free atoms moved by at most 0.09 eV (2%). Heaped less flat moved by at most 0.11 eV (10% of its mean size), but for one case whose new search missed the lowest heap, by 2.0 eV.", "doubts": ["Some of these results are doubtful; see the notes after them."], "energies_eV": {"binding per atom, against lone adatoms": {"PBEsol": 0.28, "r²SCAN+rVV10": 0.34, "RPBE": 0.35}, "binding of the last atom, against a lone adatom": {"PBEsol": 0.55, "r²SCAN+rVV10": 0.67, "RPBE": 0.7}, "energy per atom over the bulk metal": {"PBEsol": 1.34, "r²SCAN+rVV10": 1.33, "RPBE": 1.43}, "binding per atom, against free atoms": {"PBEsol": 6.37, "r²SCAN+rVV10": 5.43, "RPBE": 4.95}}, "agreement_on_the_sign": {"binding per atom, against lone adatoms": "all 3 methods agree"}, "forms_not_found": {"heaped": "Of the heaped structures that PBEsol followed, 2 became flat."}, "reacted_over_the_lowest_intact_in_PBEsol_eV": -0.22, "structures_in_PBEsol": {"surface_cell_ang": [[12.01, 0.0], [0.0, 12.01]], "flat": {"shape": "a line", "raised_atoms": 0, "distances_between_neighbours_ang": [2.59], "each_atom's_nearest_in_the_slab_ang": ["Mo 2.59, Mo 2.60, Mo 2.72, Mo 2.82", "N 2.00"], "heights_over_the_clean_slab's_highest_atom_but_H_ang": [1.35, 1.59], "largest_move_of_a_slab_atom_but_H_ang": 0.29, "bader_charge_e": 0.71, "atoms'_Hirshfeld_moments_muB": [0.0, 0.0], "moment_of_the_cell_muB": 0.0, "work_function_eV": 3.58, "binding_within_the_cluster_lifted_off_and_frozen_eV": 3.16, "binding_of_that_frozen_cluster_to_the_slab_eV": 9.57, "distance_to_its_periodic_image_ang": 9.6, "atoms_from_its_middle_ang": ["Nb 0.37 1.24 -0.12", "Nb -0.37 -1.24 0.12"], "nearest_slab_atoms_ang": ["N 0.39 -1.98 -1.58", "Mo -1.45 -0.17 -1.75", "Mo 1.71 2.70 -1.77", "Mo 1.79 -0.29 -1.68", "Mo -1.25 2.71 -1.73", "Mo -1.35 -3.32 -1.71", "N 3.31 1.24 -1.51", "N 0.20 4.29 -1.50", "Mo 0.23 1.22 -3.50"]}, "reacted": {"shape": "a line", "distances_between_neighbours_ang": [2.57], "each_atom's_nearest_in_the_slab_ang": ["N 1.98", "N 2.19, Mo 2.48"], "heights_over_the_clean_slab's_highest_atom_but_H_ang": [1.53, 1.44], "slab_bonds_parted": {"Mo–N": 3}, "largest_move_of_a_slab_atom_but_H_ang": 1.69, "bader_charge_e": 1.09, "atoms'_Hirshfeld_moments_muB": [0.0, 0.0], "moment_of_the_cell_muB": 0.0, "work_function_eV": 3.59, "distance_to_its_periodic_image_ang": 9.7, "atoms_from_its_middle_ang": ["Nb -1.20 0.46 0.05", "Nb 1.20 -0.46 -0.05"], "nearest_slab_atoms_ang": ["N -0.74 -1.42 -0.37", "Mo -2.45 1.35 -1.89", "Mo 0.49 -1.71 -2.07", "Mo 0.64 1.42 -1.68", "Mo -2.33 -1.68 -1.66", "Mo 3.48 -1.63 -1.74", "N 2.11 -3.26 -1.52", "Mo 3.52 1.27 -1.80"]}}, "lone_adatom": {"binding_against_the_free_atom_eV": {"PBEsol": 6.09, "r²SCAN+rVV10": 5.09, "RPBE": 4.6}, "in_PBEsol": {"each_atom's_nearest_in_the_slab_ang": ["Mo 2.55, Mo 2.55, Mo 2.58, Mo 2.58"], "heights_over_the_clean_slab's_highest_atom_but_H_ang": [1.18], "largest_move_of_a_slab_atom_but_H_ang": 0.11, "bader_charge_e": 0.29, "atoms'_Hirshfeld_moments_muB": [0.0], "moment_of_the_cell_muB": 0.0, "work_function_eV": 3.72}}, "free_atom's_unpaired_electrons": {"PBEsol": 5.0, "r²SCAN+rVV10": 5.0, "RPBE": 5.0}, "bulk_metal_cohesive_energy_eV": {"PBEsol": 7.7, "r²SCAN+rVV10": 6.76, "RPBE": 6.39}, "clean_slab_in_PBEsol": {"work_function_eV": 3.91}, "notes_on_the_results": {"doubts": ["With 2 Nb a reacted structure lies lower in PBEsol, so the intact ones that the energies use are only metastable.", "The program questioned the state or energy of the free atom in PBEsol (fractionally_occupied_shell).", "The clean slab is magnetic in r²SCAN+rVV10, which may be an artefact, and the energies there include whatever of that magnetism the metal quenches."]}, "run_times": ["relaxations with a learned potential, and not DFT, 5 runs (97 to 98 atoms): 1 to 12 s each on one shared H100.", "search for a cluster's structures on the learned potential PET-MAD-S v1.6.0, 2 runs (97 to 98 atoms): 321 to 562 s each on 8 vCPUs (AMD EPYC).", "search for a cluster's structures on the learned potential PET-OMat-S v1.0.0, 2 runs (97 to 98 atoms): 252 to 384 s each on 8 vCPUs (AMD EPYC).", "PBEsol points of a first look at a cluster, in the DFT code, 8 runs (97 to 98 atoms): 10 to 11 s each on one H100.", "PBEsol points of a first look at a cluster (first steps chosen on PET-MAD-S v1.6.0, corrected to them), in the DFT code, 3 runs (97 to 98 atoms): 20 to 29 s each on one H100.", "PBEsol points of a first look at a cluster (first steps chosen on PET-OMat-S v1.0.0, corrected to them), in the DFT code, 6 runs (97 to 98 atoms): 16 to 29 s each on one H100.", "PBEsol points that relax a cluster (first steps chosen on PET-OMat-S v1.0.0, corrected to them), in the DFT code, 5 runs (97 to 98 atoms): 19 to 60 s each on one H100.", "PBEsol points that relax a cluster (first steps chosen on PET-MAD-S v1.6.0, corrected to them), in the DFT code, 2 runs (97 to 98 atoms): 23 to 30 s each on one H100.", "PBEsol points that relax a cluster, in the DFT code, 3 runs (97 to 98 atoms): 12 to 15 s each on one H100.", "PBEsol points that relax a cluster, with the search for lower states (first steps chosen on PET-OMat-S v1.0.0, corrected to them), in the DFT code, 3 runs (97 to 98 atoms): 44 to 53 s each on one H100.", "PBEsol points that relax a cluster, with the search for lower states, in the DFT code (98 atoms): 67 s on one H100.", "r²SCAN+rVV10 points that relax a cluster, with the search for lower states, in the DFT code (98 atoms): 132 s on one H100.", "RPBE points that relax a cluster, with the search for lower states, in the DFT code (98 atoms): 58 s on one H100.", "PBEsol single points of a cluster lifted off its slab, with the search for lower states, in the DFT code (2 atoms): 11 s on one H100.", "r²SCAN+rVV10 relaxation of a clean slab (96 atoms): 4,029 s on 16 vCPUs (AMD EPYC).", "PBEsol relaxation of a clean slab, 2 runs (96 atoms): 168 to 531 s each on 16 vCPUs (AMD EPYC).", "test of whether clusters break a slab's bonds, on the learned potential PET-MAD-S v1.6.0 (100 atoms): 270 s on 4 vCPUs (AMD EPYC).", "test of whether clusters break a slab's bonds, on the learned potential PET-OMat-S v1.0.0 (100 atoms): 162 s on 4 vCPUs (AMD EPYC).", "drawing of a cluster's random starts, 14 runs (97 to 102 atoms): 3 to 4 s each on 4 vCPUs (AMD EPYC).", "r²SCAN+rVV10 points that relax a cluster, with the search for lower states (first steps chosen on PET-OMat-S v1.0.0, corrected to them), in the DFT code (97 atoms): 82 s on one H100.", "RPBE relaxation of a clean slab, 2 runs (96 atoms): 236 to 641 s each on 16 vCPUs (AMD EPYC).", "RPBE points that relax a cluster, with the search for lower states (first steps chosen on PET-OMat-S v1.0.0, corrected to them), in the DFT code (97 atoms): 62 s on one H100.", "PBEsol single point of a clean slab, with the search for lower states, in the DFT code (96 atoms): 425 s on 16 vCPUs (AMD EPYC).", "PBEsol states of a free atom in the DFT code (1 atoms): 17 s on 8 vCPUs (AMD EPYC).", "PBEsol relaxation of a bulk metal in the DFT code (1 atoms): 14 s on 8 vCPUs (AMD EPYC).", "r²SCAN+rVV10 single point of a clean slab, with the search for lower states, in the DFT code (96 atoms): 1,066 s on 16 vCPUs (AMD EPYC).", "r²SCAN+rVV10 states of a free atom in the DFT code (1 atoms): 89 s on 8 vCPUs (AMD EPYC).", "r²SCAN+rVV10 relaxation of a bulk metal in the DFT code (1 atoms): 17 s on 8 vCPUs (AMD EPYC).", "RPBE single point of a clean slab, with the search for lower states, in the DFT code (96 atoms): 553 s on 16 vCPUs (AMD EPYC).", "RPBE states of a free atom in the DFT code (1 atoms): 28 s on 8 vCPUs (AMD EPYC).", "RPBE relaxation of a bulk metal in the DFT code (1 atoms): 11 s on 8 vCPUs (AMD EPYC)."]}